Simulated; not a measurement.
{"material": "C2/m NbSb₂(20-1) on P-3m1 BaMg₂Sb₂(10-11)", "family": "metals on semiconductors and insulators", "design": {"substrate": "BaMg2Sb2", "film": "NbSb2", "fit": 1}, "method": "One abrupt interface between two stoichiometric slabs in vacuum, at 0 K, with the film strained to the substrate. Indices are on the axes of each space group's standard setting. Each crystal was relaxed beforehand in r²SCAN+rVV10 in VASP. The learned potential PET-MAD ranked its faces and endings, and with D3 chose the arrangement, and but for magnetic metals and some other magnets set the film's thinning and inner displacements and each slab's far face, which DFT holds as they are. r²SCAN+rVV10 in our DFT code (PAW, 480 eV, dipole correction) relaxed up to 6 Å on each side of the interface, and the same atoms of each slab alone, for up to three pairs of endings. The values are those of the pair with the highest work of separation less the cost of its two cuts, which is the potential's less what the bare slabs gain in DFT. Band edges are those of the unstrained bulk crystals in HSE06, plus any spin–orbit shift from r²SCAN in VASP, lined up by the atoms' potentials in each slab's middle, and followed to the interface along any field there.", "check_against_measurements": {"summary": "The barriers were compared with published measurements on 249 pairs, whatever face was measured and with a pair's two barriers related by its measured gap, and were 0.45 eV off for electrons and 0.53 for holes (root mean square), with the largest misses on wide gaps. Their differences between two substrates under one metal beat predicting none, though for electrons only narrowly without the gaps of over 5 eV, but those between two metals on one substrate didn't: they were 0.44 eV off against 0.38, though 70% of those measured at 0.2 eV or more had the right sign. The works were compared with those of 62 pairs, mostly from liquid drops on ceramics or glass and then raised by 28% (the median by which the solid metals' calculated surface energies exceed their liquids' measured surface tensions), and were 0.76 J/m² too high on average, most of all on nitrides, SiC and diamond, and their differences were worse than predicting none (1.04 against 0.54 J/m²). The dipole is unchecked. Where two metals' barriers were calculated to differ by 0.65 eV or more, the measured difference was typically a third of that, so a ranking of metals is the calculation's, and may not hold in real contacts. The 25 electron barriers that were calculated at 0.6 eV or less, with 1.5 eV or more for holes, were 0.5 eV too low on average. About a fifth of the library was added after this comparison: most of its magnets, ordered alloys and semimetals, every crystal of over 24 atoms, and those with Pr, Nd or a noble gas. Eleven electron barriers with those metals, seven of them Cr's, were then 0.77 eV off, or 0.43 without Cr on BN, which was 2.2 eV too low. Three more were stopped unfinished.", "properties": {"electron barrier": {"bar": "missed, with an error in a change of substrate of 0.63 eV, against a bar of 0.40 and 1.31 for predicting no change", "least_change_taken_as_resolved": "0.65 eV"}, "hole barrier": {"bar": "missed, with an error in a change of substrate of 0.80 eV, against a bar of 0.40 and 1.71 for predicting no change", "least_change_taken_as_resolved": "0.8 eV"}}, "failed": {"a barrier's change between two metals on one substrate": "an error of 0.44 eV, against a bar of 0.40 and 0.38 for predicting no change", "work of separation": "an error in a change of 1.04 J/m², against a bar of 0.45 and 0.54 for predicting no change"}}, "known_limit": "Against measurements of liquid metals on crystals with a gap, this method's works of separation did worse than predicting no change. They are those of ideal, clean faces, and can be many times the measured ones, above all on diamond, SiC and nitrides.", "warnings": ["Nothing tests how far the two crystals would react in time, or whether this interface could be grown. Other faces, endings or oxygen contents can give very different values."], "caution": "Some of these results are doubtful; see the notes after them.", "substrate": {"formula": "BaMg2Sb2", "space_group": "P-3m1", "lattice_lengths_A": [4.776, 4.776, 8.149], "face": "(10-11)", "cells_in_the_ending": 1, "outer_planes_before_relaxing": "Mg, BaSb at 1.0 Å, Sb at 1.3 Å, Mg at 2.1 Å", "on_the_relaxed_bare_face": "each element's outermost atom lies at a depth of 0.0 Å for Mg, 0.3 Å for Sb and 0.6 Å for Ba", "hse06_gap_eV": 1.17, "r2scan_rvv10_gap_without_spin_orbit_coupling_eV": 1.16, "spin_orbit_coupling_included": true, "bare_ionisation_energy_eV": 3.87, "bare_electron_affinity_eV": 2.7}, "film": {"formula": "NbSb2", "space_group": "C2/m", "lattice_lengths_A": [10.262, 3.658, 8.371], "face": "(20-1)", "cells_in_the_ending": 1, "outer_planes_before_relaxing": "Sb, Sb at 0.3 Å, Nb at 1.0 Å, Nb at 2.1 Å", "on_the_relaxed_bare_face": "each element's outermost atom lies at a depth of 0.0 Å for Sb and 1.0 Å for Nb", "note": "The lattice lengths are the unstrained crystal's, and the bare levels the strained film's.", "bare_work_function_eV": 4.9}, "fit": "5 cells of NbSb₂(20-1) on 3 of BaMg₂Sb₂(10-11), with [1-52] along [1-10-1], in 130.9 Å² and 180 atoms; the film is strained by −0.1% and −1.9% in the plane and +0.9% along its normal", "values": {"electron_barrier_eV": 0.95, "hole_barrier_eV": 0.21, "work_of_separation_J_per_m2": 0.64, "shortest_distance_across_A": 2.91, "interface_dipole_eV": 1.24}, "standard_errors": {}, "definitions": {"electron_barrier_eV": "The substrate's conduction edge less the Fermi level.", "hole_barrier_eV": "The Fermi level less the substrate's valence edge.", "work_of_separation_J_per_m2": "The energy to part the interface into two relaxed slabs, with the film still strained.", "shortest_distance_across_A": "The shortest distance between an atom of the substrate and one of the film.", "interface_dipole_eV": "How far joining raises the film's levels against the substrate's, from where a common vacuum level puts them."}, "search": ["the learned potential PET-MAD, with D3's dispersion, relaxed 32 placings, and has a work of separation of 0.77 J/m² for this one", "BaMg₂Sb₂ ends, before relaxing and in one cell of its face, in Mg, BaSb at 1.0 Å, Sb at 1.3 Å, Mg at 2.1 Å", "NbSb₂ ends, before relaxing and in one cell of its face, in Sb, Sb at 0.3 Å, Nb at 1.0 Å, Nb at 2.1 Å"], "other_endings": [], "bonding": "shortest distance across 2.91 Å (Sb–Mg, the film's atom first); contacts within 1.17 times their covalent radii and 0.7 Å of both atoms' shortest: Sb–Mg 3.1 per nm² at 2.91–3.19 Å, Sb–Sb 1.5 per nm² at 3.13–3.22 Å, Nb–Mg 0.8 per nm² at 3.39 Å, Sb–Ba 6.1 per nm² at 3.49–4.04 Å", "structure": {"cell_A": [[-7.164, -9.139, 0.0], [7.164, -9.139, 0.0], [0.0, 0.0, 50.4]], "symbols": "Mg Sb Ba Sb Mg Mg Sb Ba Sb Mg Mg Sb Ba Sb Mg Mg Sb Ba Sb Mg Mg Sb Ba Sb Mg Mg Sb Ba Sb Mg Mg Sb Ba Sb Mg Mg Sb Ba Sb Mg Mg Sb Ba Sb Mg Mg Sb Ba Sb Mg Mg Sb Ba Sb Mg Mg Sb Ba Sb Mg Mg Sb Ba Sb Mg Mg Sb Ba Sb Mg Mg Sb Ba Sb Mg Mg Sb Ba Sb Mg Mg Sb Ba Sb Mg Mg Sb Ba Sb Mg Sb Sb Nb Nb Sb Sb Sb Sb Nb Nb Sb Sb Sb Sb Nb Nb Sb Sb Sb Sb Nb Nb Sb Sb Sb Sb Nb Nb Sb Sb Sb Sb Nb Nb Sb Sb Sb Sb Nb Nb Sb Sb Sb Sb Nb Nb Sb Sb Sb Sb Nb Nb Sb Sb Sb Sb Nb Nb Sb Sb Sb Sb Nb Nb Sb Sb Sb Sb Nb Nb Sb Sb Sb Sb Nb Nb Sb Sb Sb Sb Nb Nb Sb Sb Sb Sb Nb Nb Sb Sb", "substrate_atoms": 90, "positions_from_the_learned_potential_A": [[0.0, -4.2, 7.47], [4.78, -11.93, 7.83], [0.0, -0.2, 8.05], [0.0, -6.82, 8.3], [-2.39, -5.47, 9.21], [4.78, -11.49, 10.69], [0.0, -0.93, 11.5], [0.0, -7.49, 11.77], [-2.39, -4.91, 12.01], [0.0, -3.51, 12.84], [-0.0, -0.46, 14.39], [0.0, -8.19, 15.22], [-2.39, -5.62, 15.46], [-0.0, -3.04, 15.7], [4.78, -10.77, 16.53], [-0.0, -7.73, 18.08], [-2.39, -6.32, 18.91], [0.0, -3.74, 19.15], [4.78, -10.31, 19.39], [-2.39, -8.9, 20.22], [-2.39, -5.85, 21.77], [0.0, -4.45, 22.6], [4.77, -11.03, 22.91], [-2.38, -8.45, 23.1], [-0.0, -7.04, 23.82], [0.01, -3.96, 25.44], [4.77, -11.83, 26.36], [-2.32, -9.22, 26.77], [0.02, -6.55, 26.72], [-2.48, -5.36, 27.42], [-2.39, -13.34, 7.47], [-4.77, -11.93, 7.83], [-2.39, -9.34, 8.05], [4.78, -6.82, 8.3], [2.39, -5.47, 9.21], [-4.77, -11.49, 10.69], [-2.39, -10.06, 11.5], [4.78, -7.49, 11.77], [2.39, -4.91, 12.01], [-2.39, -12.64, 12.84], [-2.39, -9.6, 14.39], [4.78, -8.19, 15.22], [2.39, -5.62, 15.46], [-2.39, -12.18, 15.7], [-4.78, -10.77, 16.53], [4.78, -7.73, 18.08], [2.39, -6.32, 18.91], [-2.39, -12.88, 19.15], [-4.78, -10.31, 19.39], [2.39, -8.9, 20.22], [2.39, -5.85, 21.77], [-2.39, -13.59, 22.6], [-4.78, -11.01, 22.86], [2.39, -8.44, 23.12], [4.77, -7.02, 23.86], [-2.4, -13.06, 25.41], [-4.77, -11.7, 26.22], [2.41, -9.23, 26.78], [4.73, -6.51, 26.76], [2.39, -5.03, 27.46], [2.39, -13.34, 7.47], [0.0, -11.93, 7.83], [2.39, -9.34, 8.05], [-4.77, -6.82, 8.3], [0.0, -14.6, 9.21], [0.0, -11.49, 10.69], [2.39, -10.06, 11.5], [-4.78, -7.49, 11.77], [0.0, -14.05, 12.01], [2.39, -12.64, 12.84], [2.39, -9.6, 14.39], [-4.78, -8.19, 15.22], [0.0, -14.75, 15.46], [2.39, -12.18, 15.7], [0.0, -10.77, 16.53], [-4.78, -7.73, 18.08], [0.0, -15.46, 18.91], [2.39, -12.88, 19.15], [-0.0, -10.31, 19.39], [0.0, -18.04, 20.22], [-0.0, -14.99, 21.77], [2.39, -13.59, 22.6], [0.01, -11.01, 22.85], [-0.02, -17.59, 23.1], [-4.78, -7.05, 23.82], [2.39, -13.16, 25.42], [0.02, -11.74, 26.22], [7.1, -9.21, 26.76], [-4.8, -6.64, 26.59], [0.03, -14.39, 27.32], [0.22, -9.26, 42.93], [-3.88, -9.27, 42.66], [-1.77, -11.09, 41.86], [-6.11, -9.27, 40.72], [-4.04, -11.09, 40.17], [-0.99, -9.26, 39.79], [0.89, -11.09, 37.81], [-3.22, -11.09, 37.49], [-1.15, -9.27, 36.85], [-5.45, -11.1, 35.67], [-3.38, -9.28, 35.03], [-0.33, -11.09, 34.71], [-5.61, -11.1, 32.75], [-2.53, -9.27, 32.35], [-0.49, -11.1, 31.77], [-4.81, -9.27, 30.72], [-2.77, -11.09, 29.81], [0.36, -9.29, 29.64], [0.22, -12.92, 42.93], [-3.88, -12.93, 42.66], [-1.77, -14.75, 41.86], [1.05, -3.78, 40.72], [3.12, -5.61, 40.17], [-0.99, -12.92, 39.79], [0.89, -14.75, 37.81], [3.95, -5.61, 37.49], [-1.15, -12.92, 36.85], [1.72, -5.61, 35.67], [-3.38, -12.93, 35.03], [-0.33, -14.75, 34.71], [1.56, -5.6, 32.74], [-2.55, -12.93, 32.35], [-0.49, -14.76, 31.76], [2.38, -3.78, 30.67], [4.39, -5.66, 29.83], [0.43, -12.84, 29.68], [0.22, -16.57, 42.93], [3.29, -7.44, 42.66], [5.39, -9.26, 41.86], [1.05, -7.44, 40.72], [3.12, -9.27, 40.17], [-0.99, -16.57, 39.79], [-6.27, -9.27, 37.81], [3.95, -9.26, 37.49], [-1.15, -16.58, 36.85], [1.72, -9.27, 35.67], [3.79, -7.45, 35.03], [6.84, -9.27, 34.71], [1.53, -9.27, 32.78], [4.63, -7.46, 32.38], [6.68, -9.26, 31.79], [2.37, -7.51, 30.75], [4.43, -9.28, 29.79], [0.43, -16.59, 29.7], [0.22, -1.95, 42.93], [3.29, -11.1, 42.66], [-1.77, -3.78, 41.86], [1.05, -11.09, 40.72], [3.12, -12.92, 40.17], [-0.99, -1.95, 39.79], [0.89, -3.78, 37.81], [3.95, -12.92, 37.49], [-1.15, -1.96, 36.85], [1.72, -12.92, 35.67], [3.79, -11.1, 35.03], [-0.33, -3.78, 34.71], [1.56, -12.93, 32.74], [4.63, -11.07, 32.39], [-0.49, -3.76, 31.74], [2.37, -11.05, 30.74], [-2.76, -3.66, 29.79], [0.42, -1.94, 29.66], [0.22, -5.61, 42.93], [-3.88, -5.62, 42.66], [-1.77, -7.44, 41.86], [1.05, -14.75, 40.72], [-4.04, -7.44, 40.17], [-0.99, -5.61, 39.79], [0.89, -7.44, 37.81], [-3.22, -7.44, 37.49], [-1.15, -5.61, 36.85], [-5.45, -7.44, 35.67], [-3.38, -5.62, 35.03], [-0.33, -7.44, 34.71], [-5.6, -7.42, 32.75], [-2.54, -5.58, 32.33], [-0.49, -7.44, 31.76], [2.38, -14.71, 30.64], [-2.77, -7.46, 29.83], [0.46, -5.66, 29.71]], "relaxed_positions_A": [[0.0, -4.2, 7.47], [4.78, -11.93, 7.83], [0.0, -0.2, 8.05], [0.0, -6.82, 8.3], [-2.39, -5.47, 9.21], [4.78, -11.49, 10.69], [0.0, -0.93, 11.5], [0.0, -7.49, 11.77], [-2.39, -4.91, 12.01], [0.0, -3.51, 12.84], [0.0, -0.46, 14.39], [0.0, -8.19, 15.22], [-2.39, -5.62, 15.46], [0.0, -3.04, 15.7], [4.78, -10.77, 16.53], [0.0, -7.73, 18.08], [-2.39, -6.32, 18.91], [0.0, -3.74, 19.15], [4.78, -10.31, 19.39], [-2.39, -8.9, 20.22], [-2.39, -5.85, 21.77], [0.0, -4.45, 22.6], [4.76, -11.01, 22.87], [-2.38, -8.44, 23.1], [-0.0, -7.04, 23.82], [0.02, -3.88, 25.44], [4.74, -11.74, 26.32], [-2.34, -9.16, 26.71], [0.03, -6.48, 26.77], [-2.46, -5.27, 27.37], [-2.39, -13.34, 7.47], [-4.77, -11.93, 7.83], [-2.39, -9.34, 8.05], [4.78, -6.82, 8.3], [2.39, -5.47, 9.21], [-4.77, -11.49, 10.69], [-2.39, -10.06, 11.5], [4.78, -7.49, 11.77], [2.39, -4.91, 12.01], [-2.39, -12.64, 12.84], [-2.39, -9.6, 14.39], [4.78, -8.19, 15.22], [2.39, -5.62, 15.46], [-2.39, -12.18, 15.7], [-4.78, -10.77, 16.53], [4.78, -7.73, 18.08], [2.39, -6.32, 18.91], [-2.39, -12.88, 19.15], [-4.78, -10.31, 19.39], [2.39, -8.9, 20.22], [2.39, -5.85, 21.77], [-2.39, -13.59, 22.6], [-4.78, -10.99, 22.85], [2.39, -8.43, 23.12], [4.77, -7.02, 23.85], [-2.43, -13.01, 25.41], [-4.78, -11.6, 26.23], [2.37, -9.16, 26.68], [4.7, -6.47, 26.77], [2.4, -4.91, 27.5], [2.39, -13.34, 7.47], [0.0, -11.93, 7.83], [2.39, -9.34, 8.05], [-4.77, -6.82, 8.3], [0.0, -14.6, 9.21], [0.0, -11.49, 10.69], [2.39, -10.06, 11.5], [-4.78, -7.49, 11.77], [0.0, -14.05, 12.01], [2.39, -12.64, 12.84], [2.39, -9.6, 14.39], [-4.78, -8.19, 15.22], [0.0, -14.75, 15.46], [2.39, -12.18, 15.7], [0.0, -10.77, 16.53], [-4.78, -7.73, 18.08], [0.0, -15.46, 18.91], [2.39, -12.88, 19.15], [0.0, -10.31, 19.39], [0.0, -18.04, 20.22], [0.0, -14.99, 21.77], [2.39, -13.59, 22.6], [0.01, -11.01, 22.83], [-0.02, -17.58, 23.11], [-4.78, -7.03, 23.86], [2.38, -13.12, 25.41], [0.0, -11.69, 26.25], [7.07, -9.17, 26.75], [-4.8, -6.59, 26.67], [0.01, -14.35, 27.26], [0.27, -9.29, 43.01], [-3.83, -9.3, 42.73], [-1.72, -11.12, 41.93], [-6.06, -9.3, 40.8], [-4.0, -11.13, 40.25], [-0.94, -9.29, 39.87], [0.94, -11.13, 37.88], [-3.17, -11.12, 37.56], [-1.1, -9.3, 36.93], [-5.4, -11.13, 35.75], [-3.33, -9.31, 35.11], [-0.28, -11.12, 34.79], [-5.59, -11.13, 32.8], [-2.52, -9.31, 32.38], [-0.45, -11.13, 31.82], [-4.79, -9.31, 30.72], [-2.76, -11.12, 29.78], [0.34, -9.31, 29.7], [0.27, -12.95, 43.01], [-3.83, -12.96, 42.73], [-1.72, -14.78, 41.93], [1.1, -3.81, 40.8], [3.17, -5.64, 40.25], [-0.94, -12.95, 39.87], [0.94, -14.78, 37.88], [4.0, -5.64, 37.56], [-1.1, -12.95, 36.93], [1.77, -5.64, 35.75], [-3.33, -12.96, 35.11], [-0.28, -14.78, 34.79], [1.59, -5.63, 32.79], [-2.52, -12.94, 32.39], [-0.47, -14.79, 31.8], [2.39, -3.83, 30.71], [4.41, -5.64, 29.87], [0.4, -12.9, 29.75], [0.27, -16.6, 43.01], [3.33, -7.47, 42.73], [5.44, -9.3, 41.93], [1.1, -7.47, 40.8], [3.17, -9.3, 40.25], [-0.94, -16.6, 39.87], [-6.22, -9.3, 37.88], [4.0, -9.3, 37.56], [-1.1, -16.61, 36.93], [1.77, -9.3, 35.75], [3.83, -7.48, 35.11], [6.89, -9.3, 34.79], [1.59, -9.3, 32.81], [4.64, -7.5, 32.42], [6.7, -9.3, 31.85], [2.38, -7.53, 30.73], [4.43, -9.3, 29.8], [0.37, -16.63, 29.77], [0.27, -1.98, 43.01], [3.33, -11.13, 42.73], [-1.72, -3.81, 41.93], [1.1, -11.12, 40.8], [3.17, -12.95, 40.25], [-0.94, -1.98, 39.87], [0.94, -3.81, 37.88], [4.0, -12.95, 37.56], [-1.1, -1.99, 36.93], [1.77, -12.95, 35.75], [3.83, -11.14, 35.11], [-0.28, -3.81, 34.79], [1.6, -12.97, 32.78], [4.64, -11.1, 32.42], [-0.47, -3.79, 31.79], [2.39, -11.1, 30.71], [-2.73, -3.75, 29.85], [0.39, -1.97, 29.71], [0.27, -5.64, 43.01], [-3.83, -5.65, 42.73], [-1.72, -7.47, 41.93], [1.1, -14.78, 40.8], [-4.0, -7.47, 40.25], [-0.94, -5.64, 39.87], [0.94, -7.47, 37.88], [-3.17, -7.47, 37.56], [-1.1, -5.64, 36.93], [-5.4, -7.47, 35.75], [-3.33, -5.65, 35.11], [-0.28, -7.47, 34.79], [-5.57, -7.46, 32.8], [-2.54, -5.63, 32.36], [-0.45, -7.48, 31.83], [2.39, -14.77, 30.66], [-2.73, -7.51, 29.84], [0.44, -5.67, 29.76]], "largest_force_eV_per_A": 0.06}, "notes_on_the_results": {"warnings": ["NbSb₂ has few states at its Fermi level, which its faces, strain or doping can therefore move, and it's calculated without spin–orbit coupling."]}, "run_times": ["structure search with the learned potential PET-MAD and D3 (180 atoms): 159 s on 16 vCPUs (AMD EPYC).", "r²SCAN+rVV10 potentials and edges of a bulk crystal in our DFT code (5 atoms): 6 s on 16 vCPUs (AMD EPYC).", "HSE06 band edges of a bulk crystal in our DFT code (5 atoms): 8 s on 16 vCPUs (AMD EPYC).", "r²SCAN+rVV10 relaxation of a slab in our DFT code, 3 runs (90 to 180 atoms): 121 to 898 s each on 16 vCPUs (AMD EPYC, Intel Xeon).", "r²SCAN+rVV10 single point of a slab in our DFT code (180 atoms): 710 s on 60 vCPUs (Intel Xeon).", "r²SCAN+rVV10 single point of a slab in our DFT code, 2 runs (90 atoms): 169 to 200 s each on 16 vCPUs (AMD EPYC)."]}